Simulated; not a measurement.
{"series": "Pairs of an interstitial Si with a defect on a site of Si in silicon, at the charge +1", "what_changes": "the partner", "about": "These values are gathered from the members' own records, and the series may have further members that aren't given here. A pair of members is compared in the methods that have both. The methods disagree on it if two put it in opposite orders, each by more than any stated margin, and it's otherwise too close to tell if one is within that margin. Signs are counted likewise. A percentage is null where the mean size is within the margin. Agreement between methods doesn't show that they're right.", "quantities": [{"quantity": "the relaxation volume with the Fermi level tied to the conduction band's edge, in Å³", "methods_and_checks": ["Plane-wave PAW DFT, from supercells' stresses, with each method on its own lattice. Against measurements, and as a share of their mean size, HSE06 missed the volumes of 12 dopants in Si, Ge, GaAs and diamond by 20% on average, the pressure shifts of 16 levels in Si, Ge, GaAs and InP by 19%, and the traceless dipoles of 6 defects in Si and diamond by 26%, with every clear sign right. Most of those levels' shifts are largely the band's own. No other host was checked, and so no oxide or nitride."], "members": [{"member": "As on a site of Si", "HSE06": 14.2, "DD-r²SCAN": 14.5, "r²SCAN": 14.3}, {"member": "B on a site of Si", "HSE06": -6.1, "DD-r²SCAN": -6.1, "r²SCAN": -6.4}, {"member": "Bi on a site of Si", "HSE06": 22.9, "DD-r²SCAN": 23.1, "r²SCAN": 23.0}, {"member": "In on a site of Si", "HSE06": 18.1, "DD-r²SCAN": 18.0, "r²SCAN": 17.9}], "agreement": {"margin": 0.7, "all methods": {"on_each_member's_sign": {"agree": 4, "disagree": 0}, "on_each_pair's_order": {"agree": 6, "disagree": 0}}, "DD-r²SCAN against HSE06": {"on_each_member's_sign": {"agree": 4, "disagree": 0}, "on_each_pair's_order": {"agree": 6, "disagree": 0}, "mean_difference": 0.1, "mean_absolute_difference_as_percent_of_the_mean_size": 1.0, "mean_absolute_difference_in_changes_between_members_as_percent_of_their_mean_size": 1.5}, "r²SCAN against HSE06": {"on_each_member's_sign": {"agree": 4, "disagree": 0}, "on_each_pair's_order": {"agree": 6, "disagree": 0}, "mean_difference": -0.075, "mean_absolute_difference_as_percent_of_the_mean_size": 1.1, "mean_absolute_difference_in_changes_between_members_as_percent_of_their_mean_size": 1.7}}}]}